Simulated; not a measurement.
{"material": "Fm-3m ZrO₂(111) on R-3m Ca₂Pt₃O₈(0001)", "family": "junctions of semiconductors and insulators", "design": {"substrate": "Ca2Pt3O8", "film": "ZrO2 Fm-3m", "fit": 1}, "method": "One abrupt interface between two stoichiometric slabs in vacuum, at 0 K, with the film strained to the substrate. Indices are on the axes of each space group's standard setting. Each crystal was relaxed beforehand in r²SCAN+rVV10 in VASP. The learned potential PET-MAD ranked its faces and endings, and with D3 chose the arrangement, and but for magnetic metals and some other magnets set the film's thinning and inner displacements and each slab's far face, which DFT holds as they are. r²SCAN+rVV10 in our DFT code (PAW, 480 eV, dipole correction) relaxed up to 6 Å on each side of the interface, and the same atoms of each slab alone, for up to three pairs of endings. The values are those of the pair with the highest work of separation less the cost of its two cuts, which is the potential's less what the bare slabs gain in DFT. Band edges are those of the unstrained bulk crystals in HSE06, plus any spin–orbit shift from r²SCAN in VASP, lined up by the atoms' potentials in each slab's middle, and followed to the interface along any field there.", "check_against_measurements": {"summary": "The valence offsets were compared with published measurements on 103 pairs, whatever face was measured, and the conduction offsets on 40, many of them derived from measured gaps. They were 0.91 and 0.93 eV off (root mean square). Half of the valence offsets were within 0.38 eV, but 19 missed by over 1 eV, and the worst by 3.9 eV. Sorted afterwards, those with a face that is said to be made neutral by a partly filled plane, or with a warning of a field, did no better than predicting no change, and those with a gap of over 6 eV were about 1.2 eV off. The work and the dipole are unchecked. About a fifth of the library was added after this comparison: most of its magnets, ordered alloys and semimetals, every crystal of over 24 atoms, and those with Pr, Nd or a noble gas.", "properties": {"valence offset": {"bar": "missed, with a mean error in a change of 0.92 eV, against a bar of 0.35 and 1.76 for predicting no change", "least_change_taken_as_resolved": "0.95 eV"}, "conduction offset": {"bar": "missed, with a mean error in a change of 0.70 eV, against a bar of 0.35 and 1.42 for predicting no change", "least_change_taken_as_resolved": "0.95 eV"}}}, "known_limit": "Our DFT code often warns that a k-mesh, which is shifted off Γ, lacks the crystal's symmetry. For 107 bulk crystals with that warning, the HSE06 gaps were within 0.1 eV of VASP's. Its effect on the slabs is untested.", "warnings": ["Nothing tests how far the two crystals would react in time, or whether this interface could be grown. Other faces, endings or oxygen contents can give very different values."], "substrate": {"formula": "Ca2Pt3O8", "space_group": "R-3m", "lattice_lengths_A": [6.228, 6.228, 15.309], "face": "(0001)", "cells_in_the_ending": 1, "outer_planes_before_relaxing": "Ca, O₄ at 1.2 Å, Pt₃ at 2.2 Å", "on_the_relaxed_bare_face": "each element's outermost atom lies at a depth of 0.0 Å for Ca, 0.7 Å for O and 1.8 Å for Pt", "hse06_gap_eV": 2.96, "r2scan_rvv10_gap_without_spin_orbit_coupling_eV": 1.42, "spin_orbit_coupling_included": true, "bare_ionisation_energy_eV": 4.19, "bare_electron_affinity_eV": 1.23}, "film": {"formula": "ZrO2", "space_group": "Fm-3m", "lattice_lengths_A": [5.081, 5.081, 5.081], "face": "(111)", "cells_in_the_ending": 1, "outer_planes_before_relaxing": "O, Zr at 0.7 Å, O at 1.5 Å, O at 2.9 Å", "on_the_relaxed_bare_face": "each element's outermost atom lies at a depth of 0.0 Å for O and 0.8 Å for Zr", "note": "The lattice lengths are the unstrained crystal's, and the bare levels the strained film's.", "hse06_gap_eV": 5.0, "r2scan_rvv10_gap_without_spin_orbit_coupling_eV": 3.89, "spin_orbit_coupling_included": true, "bare_ionisation_energy_eV": 7.88, "bare_electron_affinity_eV": 2.88}, "fit": "3 cells of ZrO₂(111) on 1 of Ca₂Pt₃O₈(0001), with [11-2] along [1-210], in 33.6 Å² and 128 atoms; the film is strained by +0.1% and +0.1% in the plane and +0.1% along its normal", "values": {"valence_offset_eV": -3.24, "conduction_offset_eV": -1.2, "work_of_separation_J_per_m2": 0.51, "shortest_distance_across_A": 2.38, "interface_dipole_eV": 0.45, "alignment": "staggered (type II), with the lower conduction edge in ZrO₂ and the higher valence edge in Ca₂Pt₃O₈"}, "standard_errors": {}, "definitions": {"valence_offset_eV": "The film's valence edge less the substrate's.", "conduction_offset_eV": "The film's conduction edge less the substrate's.", "work_of_separation_J_per_m2": "The energy to part the interface into two relaxed slabs, with the film still strained.", "shortest_distance_across_A": "The shortest distance between an atom of the substrate and one of the film.", "interface_dipole_eV": "How far joining raises the film's levels against the substrate's, from where a common vacuum level puts them."}, "search": ["the learned potential PET-MAD, with D3's dispersion, relaxed 32 placings, and has a work of separation of 0.75 J/m² for this one", "Ca₂Pt₃O₈ ends, before relaxing and in one cell of its face, in Ca, O₄ at 1.2 Å, Pt₃ at 2.2 Å", "ZrO₂ ends, before relaxing and in one cell of its face, in O, Zr at 0.7 Å, O at 1.5 Å, O at 2.9 Å"], "other_endings": [], "bonding": "shortest distance across 2.38 Å (O–Ca, the film's atom first); contacts within 1.17 times their covalent radii and 0.7 Å of both atoms' shortest: O–Ca 3.0 per nm² at 2.38 Å", "structure": {"cell_A": [[6.228, 0.0, 0.0], [-3.114, 5.393, 0.0], [0.0, 0.0, 60.48]], "symbols": "Ca O O O O Pt Pt Pt O O O O Ca Ca O O O O Pt Pt Pt O O O O Ca Ca O O O O Pt Pt Pt O O O O Ca Ca O O O O Pt Pt Pt O O O O Ca Ca O O O O Pt Pt Pt O O O O Ca O Zr O O Zr O O Zr O O Zr O O Zr O O Zr O O Zr O O Zr O O Zr O O Zr O O Zr O O Zr O O Zr O O Zr O O Zr O O Zr O O Zr O O Zr O O Zr O O Zr O O Zr O", "substrate_atoms": 65, "positions_from_the_learned_potential_A": [[6.22, 0.0, 7.47], [1.75, 1.01, 8.12], [4.47, 1.02, 8.11], [3.11, 3.38, 8.11], [0.0, 3.6, 8.19], [1.56, 2.7, 9.18], [3.11, 0.01, 9.18], [4.66, 2.7, 9.18], [3.11, 1.8, 10.17], [1.4, 4.41, 10.26], [-1.4, 4.41, 10.26], [-0.0, 1.98, 10.26], [0.0, 0.0, 11.44], [-0.0, 3.6, 12.05], [1.72, 4.59, 13.19], [-1.72, 4.59, 13.19], [0.0, 1.61, 13.19], [3.11, 1.8, 13.32], [4.67, 0.9, 14.28], [3.11, 3.6, 14.28], [1.56, 0.9, 14.28], [0.0, 0.0, 15.25], [4.51, 2.6, 15.38], [1.72, 2.6, 15.38], [3.11, 0.19, 15.38], [0.0, 3.6, 16.51], [3.11, 1.8, 17.16], [-1.39, 2.79, 18.3], [1.39, 2.79, 18.3], [0.0, 5.21, 18.3], [3.11, 5.39, 18.42], [-1.56, 4.49, 19.39], [0.0, 1.8, 19.39], [1.56, 4.49, 19.39], [0.0, 3.6, 20.35], [1.39, 0.8, 20.48], [4.83, 0.8, 20.48], [3.11, 3.78, 20.48], [3.11, 1.8, 21.61], [0.0, 0.0, 22.27], [1.72, 0.99, 23.4], [4.51, 0.99, 23.4], [3.11, 3.41, 23.4], [-0.0, 3.6, 23.53], [1.56, 2.7, 24.49], [3.11, 0.0, 24.49], [-1.56, 2.7, 24.49], [3.11, 1.8, 25.45], [1.39, 4.4, 25.58], [-1.39, 4.4, 25.58], [-0.0, 1.99, 25.58], [-3.11, 5.39, 26.74], [-0.0, 3.59, 27.36], [1.72, 4.58, 28.51], [-1.71, 4.59, 28.51], [-0.0, 1.61, 28.51], [3.12, 1.79, 28.6], [4.66, 0.89, 29.59], [3.12, 3.58, 29.59], [1.57, 0.9, 29.59], [3.12, 5.39, 30.56], [4.5, 2.58, 30.63], [1.74, 2.6, 30.63], [3.11, 0.19, 30.63], [0.0, 3.59, 31.46], [4.15, 0.0, 53.01], [5.18, 1.79, 52.22], [3.11, 1.8, 51.48], [5.18, 1.8, 50.07], [3.1, 1.8, 49.33], [1.03, 5.39, 48.6], [3.11, 1.8, 47.13], [1.03, 5.39, 46.39], [5.18, 1.8, 45.66], [1.03, 5.39, 44.19], [5.18, 1.8, 43.46], [3.11, 1.8, 42.73], [5.18, 1.8, 41.26], [3.11, 1.8, 40.52], [1.03, 5.39, 39.79], [3.11, 1.79, 38.31], [1.03, 5.39, 37.61], [5.16, 1.77, 36.84], [1.01, 5.35, 35.42], [5.15, 1.75, 34.72], [3.11, 1.79, 33.94], [1.03, 1.8, 53.01], [2.07, 3.59, 52.22], [-0.0, 3.59, 51.48], [2.07, 3.59, 50.07], [-0.01, 3.59, 49.33], [1.03, 1.8, 48.6], [-0.01, 3.59, 47.13], [1.03, 1.8, 46.39], [2.07, 3.59, 45.66], [1.03, 1.8, 44.19], [2.07, 3.59, 43.46], [-0.01, 3.59, 42.73], [2.07, 3.59, 41.26], [-0.01, 3.59, 40.52], [1.03, 1.8, 39.79], [-0.01, 3.59, 38.29], [1.03, 1.79, 37.61], [2.1, 3.59, 36.84], [1.01, 1.84, 35.42], [2.12, 3.58, 34.73], [-0.02, 3.6, 33.77], [4.15, 3.6, 53.01], [-1.05, 5.39, 52.22], [3.11, 5.39, 51.48], [-1.04, 5.39, 50.07], [3.1, 5.39, 49.33], [4.14, 3.59, 48.6], [3.11, 5.39, 47.13], [4.14, 3.59, 46.39], [-1.05, 5.39, 45.66], [4.14, 3.59, 44.19], [-1.05, 5.39, 43.46], [3.11, 5.39, 42.73], [-1.05, 5.39, 41.26], [3.11, 5.39, 40.52], [4.14, 3.59, 39.79], [3.11, 5.39, 38.31], [4.14, 3.59, 37.62], [2.06, 0.02, 36.84], [-2.05, 3.6, 35.42], [2.04, 0.04, 34.72], [6.22, 0.0, 33.92]], "relaxed_positions_A": [[6.22, 0.0, 7.47], [1.75, 1.01, 8.12], [4.47, 1.02, 8.11], [3.11, 3.38, 8.11], [0.0, 3.6, 8.19], [1.56, 2.7, 9.18], [3.11, 0.01, 9.18], [4.66, 2.7, 9.18], [3.11, 1.8, 10.17], [1.4, 4.41, 10.26], [-1.4, 4.41, 10.26], [-0.0, 1.98, 10.26], [0.0, 0.0, 11.44], [-0.0, 3.6, 12.05], [1.72, 4.59, 13.19], [-1.72, 4.59, 13.19], [0.0, 1.61, 13.19], [3.11, 1.8, 13.32], [4.67, 0.9, 14.28], [3.11, 3.6, 14.28], [1.56, 0.9, 14.28], [0.0, 0.0, 15.25], [4.51, 2.6, 15.38], [1.72, 2.6, 15.38], [3.11, 0.19, 15.38], [0.0, 3.6, 16.51], [3.11, 1.8, 17.16], [-1.39, 2.79, 18.3], [1.39, 2.79, 18.3], [0.0, 5.21, 18.3], [3.11, 5.39, 18.42], [-1.56, 4.49, 19.39], [0.0, 1.8, 19.39], [1.56, 4.49, 19.39], [0.0, 3.6, 20.35], [1.39, 0.8, 20.48], [4.83, 0.8, 20.48], [3.11, 3.78, 20.48], [3.11, 1.8, 21.61], [0.0, 0.0, 22.27], [1.72, 0.99, 23.4], [4.51, 0.99, 23.4], [3.11, 3.41, 23.4], [0.0, 3.6, 23.53], [1.56, 2.7, 24.49], [3.11, 0.0, 24.49], [-1.56, 2.7, 24.49], [3.11, 1.8, 25.45], [1.39, 4.4, 25.58], [-1.39, 4.4, 25.58], [0.0, 1.99, 25.58], [-3.11, 5.39, 26.75], [0.0, 3.59, 27.35], [1.71, 4.58, 28.53], [-1.7, 4.58, 28.54], [-0.0, 1.62, 28.53], [3.11, 1.8, 28.65], [4.66, 0.9, 29.62], [3.12, 3.58, 29.62], [1.56, 0.9, 29.62], [3.11, 5.39, 30.58], [4.48, 2.57, 30.69], [1.76, 2.59, 30.69], [3.11, 0.23, 30.69], [-0.0, 3.59, 31.3], [4.15, -0.0, 52.89], [5.18, 1.79, 52.09], [3.11, 1.79, 51.35], [5.18, 1.79, 49.95], [3.1, 1.79, 49.2], [1.03, 5.39, 48.47], [3.11, 1.8, 47.01], [1.03, 5.39, 46.27], [5.18, 1.8, 45.54], [1.03, 5.39, 44.07], [5.18, 1.8, 43.34], [3.11, 1.8, 42.6], [5.18, 1.8, 41.13], [3.11, 1.8, 40.4], [1.03, 5.39, 39.67], [3.11, 1.79, 38.2], [1.03, 5.39, 37.46], [5.16, 1.77, 36.72], [1.01, 5.34, 35.31], [5.16, 1.76, 34.57], [3.11, 1.79, 33.88], [1.03, 1.8, 52.89], [2.07, 3.59, 52.09], [-0.01, 3.59, 51.35], [2.07, 3.59, 49.95], [-0.01, 3.59, 49.2], [1.03, 1.79, 48.47], [-0.01, 3.59, 47.01], [1.03, 1.8, 46.27], [2.07, 3.59, 45.54], [1.03, 1.8, 44.07], [2.07, 3.59, 43.34], [-0.01, 3.59, 42.6], [2.07, 3.59, 41.13], [-0.01, 3.59, 40.4], [1.03, 1.8, 39.67], [-0.01, 3.59, 38.18], [1.03, 1.8, 37.46], [2.1, 3.59, 36.72], [1.0, 1.84, 35.31], [2.11, 3.59, 34.58], [-0.01, 3.6, 33.69], [4.15, 3.59, 52.89], [-1.05, 5.38, 52.09], [3.11, 5.39, 51.35], [-1.04, 5.39, 49.95], [3.1, 5.39, 49.2], [4.14, 3.59, 48.47], [3.11, 5.39, 47.01], [4.14, 3.59, 46.27], [-1.05, 5.39, 45.54], [4.14, 3.59, 44.07], [-1.05, 5.39, 43.34], [3.11, 5.39, 42.6], [-1.05, 5.39, 41.13], [3.11, 5.39, 40.4], [4.14, 3.59, 39.67], [3.11, 5.39, 38.2], [4.14, 3.59, 37.46], [2.06, 0.03, 36.72], [-2.04, 3.6, 35.31], [2.05, 0.03, 34.57], [6.22, -0.0, 33.84]], "largest_force_eV_per_A": 0.06}, "run_times": ["structure search with the learned potential PET-MAD and D3 (128 atoms): 280 s on 16 vCPUs (AMD EPYC).", "r²SCAN+rVV10 potentials and edges of a bulk crystal in our DFT code, 2 runs (3 to 13 atoms): 3 to 8 s each on 16 vCPUs (AMD EPYC, Intel Xeon).", "HSE06 band edges of a bulk crystal in our DFT code, 2 runs (3 to 13 atoms): 7 to 10 s each on 16 vCPUs (AMD EPYC, Intel Xeon).", "r²SCAN+rVV10 relaxation of a slab in our DFT code, 3 runs (63 to 128 atoms): 73 to 476 s each on 16 vCPUs (AMD EPYC).", "r²SCAN+rVV10 single point of a slab in our DFT code, 3 runs (63 to 128 atoms): 34 to 249 s each on 16 vCPUs (AMD EPYC, Intel Xeon)."]}